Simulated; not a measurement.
{"formula": "RbBe2Br5", "space_group": "C2", "property": "effective masses", "method": {"name": "r²SCAN+rVV10 without spin–orbit coupling or phonons, as the bare bands' conductivity masses, averaged over each edge's carriers at 300 K", "program": "The DFT code and BoltzTraP2 26.3.1", "known_error": "We have no test on bands as narrow as its holes', whose masses depend strongly on the functional, and whose real carriers often hop as small polarons, while in our tests the electrons' masses of 12 semiconductors were 8% off HSE06's."}, "notes": ["A carrier's mass is the harmonic mean over directions.", "The distance to the next band is the least at one k-point, among the states within 0.1 eV of the edge.", "Coordinates of k are in the reciprocal axes of the conventional cell.", "The remaining notes are on the crystal's structure and ground state.", "The gap of a halide in r²SCAN+rVV10 is typically 25 to 35% too narrow, by our tests."], "structure": {"cell": {"a": 10.962, "b": 5.491, "c": 7.434, "beta": 99.25}, "sites": [["Rb", "2a", 0, 0, 0], ["Be", "4c", 0.1646, 0.681, 0.5904], ["Br", "2b", 0, 0.9141, 0.5], ["Br", "4c", 0.1623, 0.5001, 0.8407], ["Br", "4c", 0.1791, 0.4433, 0.3571]], "relaxed_in": "r²SCAN+rVV10", "starting_structure": "a guess, made by putting other elements into another crystal's structure, and relaxing or resizing it with learned potentials"}, "values": {"electron_mass_mₑ": 0.38, "electron_masses_by_direction_mₑ": {"at 5° from [10−1]": 0.34, "along b": 0.38, "at 26° from [101]": 0.43}, "electron_density_of_states_mass_mₑ": 0.37, "effective_density_of_conduction_states_at_300_K_per_cm3": 5.7e+18, "conduction_bottom_at": "Γ", "distance_to_the_next_conduction_band_eV": 0.41, "hole_mass_mₑ": 6.0, "hole_masses_by_direction_mₑ": {"along b": 4.2, "at 23° from [101]": 7.0, "along [10−1]": 8.6}, "hole_density_of_states_mass_mₑ": 13, "effective_density_of_valence_states_at_300_K_per_cm3": 1.1e+21, "valence_top_at": "near k = (0.97, 0.36, −0.01)", "distance_to_the_next_valence_band_eV": 0.0}, "ground_state": {"method": "r²SCAN+rVV10", "program": "dft", "energy_above_hull_meV_per_atom": 0, "magnetic_order": "none"}, "run_times": {"this_property": ["r²SCAN+rVV10 single point with band energies, 2 runs (8 atoms, 48 k-points): 7 s (bands at 1 k-point) and 19 s (bands at 72 k-points) on 4 vCPUs (Intel Xeon).", "r²SCAN+rVV10 single point with band energies, 4 runs (8 atoms, 48 k-points): from 8 s (bands at 320 k-points) to 17 s (bands at 264 k-points) on 16 vCPUs (Intel Xeon), summing to 52 s.", "BoltzTraP2, band interpolation and Boltzmann transport (8 atoms, 6 bands, 590 irreducible k-points): 7 s on 4 vCPUs (Intel Xeon).", "Together these used 16 vCPU-minutes."]}}